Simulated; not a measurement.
{"formula": "Na2Au2P2S6", "space_group": "C2", "property": "band gap", "method": {"name": "HSE06, without phonons or spin–orbit coupling, but for the values that name the coupling", "program": "dft", "known_error": "In our tests on 150 semiconductors to which it gave 1 to 4 eV, HSE06 missed the measured gap by 0.3 eV on average, and was up to about 1 eV too narrow in ionic ones."}, "notes": ["HSE06's band edges were sought on its k-mesh, at points where the ground state's bands lie at or near their edges, and where its own levels pointed to a narrower gap. So a place that symmetry doesn't fix is usually taken from those bands, and is only rough.", "The change that spin–orbit coupling makes to the gap is from HSE06 made self-consistent with it.", "In our tests on 16 gaps under 4 eV, HSE06 with the coupling was 0.2 eV narrower than measured on average, and it can be 1 eV narrower in an ionic crystal.", "Coordinates of k are in the reciprocal axes of the conventional cell."], "values": {"band_gap_eV": 2.72, "gap_type": "indirect", "valence_top_at": "near k = (0.87, 0, −0.19)", "conduction_bottom_at": "near k = (0.5, 0, −0.58)", "least_direct_gap_eV": 2.81, "least_direct_gap_at": "near k = (0.77, 0.01, −0.6)", "band_gap_with_spin_orbit_eV": 2.57, "least_direct_gap_with_spin_orbit_eV": 2.64}, "structure": {"cell": {"a": 12.328, "b": 6.536, "c": 7.884, "beta": 120.83}, "sites": [["Na", "4c", 0.2111, 0, 0.7415], ["Au", "2a", 0, 0.2126, 0], ["Au", "2a", 0, 0.7342, 0], ["P", "4c", 0.0257, 0.4979, 0.6598], ["S", "4c", 0.0222, 0.2027, 0.3097], ["S", "4c", 0.1001, 0.709, 0.3404], ["S", "4c", 0.208, 0.5635, 0.8307]], "relaxed_in": "r²SCAN", "starting_structure": "a guess, made by putting other elements into another crystal's structure, and relaxing or resizing it with learned potentials"}, "ground_state": {"method": "r²SCAN", "program": "dft", "energy_above_hull_meV_per_atom": 4, "band_gap_eV": 2.16, "band_gap_with_spin_orbit_eV": 2.02, "magnetic_order": "none"}, "notes_on_the_results": {"notes": ["The remaining notes are on the crystal's structure and ground state.", "The crystal's relaxation began in space group P1 with 12 atoms in the primitive cell, and ended within 0.03 Å of the higher symmetry of space group C2."]}, "run_times": {"this_property": ["HSE06 single point with band energies, 2 runs (12 atoms): 27 s (3×3×3 k-mesh, bands at 5 k-points) and 42 s (48 k-points, bands at 7 k-points) on 16 vCPUs (Intel Xeon).", "HSE06+SOC single point with band energies (12 atoms, 3×3×3 k-mesh, bands at 5 k-points): 4.1 min on 16 vCPUs (Intel Xeon).", "Together these used 85 vCPU-minutes."]}}